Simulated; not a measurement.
{"material": "I4/mmm Ba₂ZrO₄(001) on Pm-3m BaZrO₃(100)", "family": "junctions of semiconductors and insulators", "design": {"substrate": "BaZrO3", "film": "Ba2ZrO4", "fit": 1}, "method": "One abrupt interface between two stoichiometric slabs in vacuum, at 0 K, with the film strained to the substrate. Indices are on the axes of each space group's standard setting. Each crystal was relaxed beforehand in r²SCAN+rVV10 in VASP. The learned potential PET-MAD ranked its faces and endings, and with D3 chose the arrangement, and but for magnetic metals and some other magnets set the film's thinning and inner displacements and each slab's far face, which DFT holds as they are. r²SCAN+rVV10 in our DFT code (PAW, 480 eV, dipole correction) relaxed up to 6 Å on each side of the interface, and the same atoms of each slab alone, for up to three pairs of endings. The values are those of the pair with the highest work of separation less the cost of its two cuts, which is the potential's less what the bare slabs gain in DFT. Band edges are those of the unstrained bulk crystals in HSE06, plus any spin–orbit shift from r²SCAN in VASP, lined up by the atoms' potentials in each slab's middle, and followed to the interface along any field there.", "check_against_measurements": {"summary": "The valence offsets were compared with published measurements on 103 pairs, whatever face was measured, and the conduction offsets on 40, many of them derived from measured gaps. They were 0.91 and 0.93 eV off (root mean square). Half of the valence offsets were within 0.38 eV, but 19 missed by over 1 eV, and the worst by 3.9 eV. Sorted afterwards, those with a face that is said to be made neutral by a partly filled plane, or with a warning of a field, did no better than predicting no change, and those with a gap of over 6 eV were about 1.2 eV off. The work and the dipole are unchecked. About a fifth of the library was added after this comparison: most of its magnets, ordered alloys and semimetals, every crystal of over 24 atoms, and those with Pr, Nd or a noble gas.", "properties": {"valence offset": {"bar": "missed, with a mean error in a change of 0.92 eV, against a bar of 0.35 and 1.76 for predicting no change", "least_change_taken_as_resolved": "0.95 eV"}, "conduction offset": {"bar": "missed, with a mean error in a change of 0.70 eV, against a bar of 0.35 and 1.42 for predicting no change", "least_change_taken_as_resolved": "0.95 eV"}}}, "known_limit": "Our DFT code often warns that a k-mesh, which is shifted off Γ, lacks the crystal's symmetry. For 107 bulk crystals with that warning, the HSE06 gaps were within 0.1 eV of VASP's. Its effect on the slabs is untested.", "warnings": ["Nothing tests how far the two crystals would react in time, or whether this interface could be grown. Other faces, endings or oxygen contents can give very different values."], "substrate": {"formula": "BaZrO3", "space_group": "Pm-3m", "lattice_lengths_A": [4.195, 4.195, 4.195], "face": "(100)", "cells_in_the_ending": 1, "outer_planes_before_relaxing": "ZrO₂, BaO at 2.1 Å", "on_the_relaxed_bare_face": "each element's outermost atom lies at a depth of 0.0 Å for O, 0.0 Å for Zr and 1.9 Å for Ba", "hse06_gap_eV": 4.68, "r2scan_rvv10_gap_without_spin_orbit_coupling_eV": 3.74, "spin_orbit_coupling_included": true, "bare_ionisation_energy_eV": 6.45, "bare_electron_affinity_eV": 1.77}, "film": {"formula": "Ba2ZrO4", "space_group": "I4/mmm", "lattice_lengths_A": [4.182, 4.182, 13.431], "face": "(001)", "cells_in_the_ending": 1, "outer_planes_before_relaxing": "BaO, ZrO₂ at 2.1 Å", "on_the_relaxed_bare_face": "each element's outermost atom lies at a depth of 0.0 Å for O, 0.1 Å for Ba and 2.1 Å for Zr", "note": "The lattice lengths are the unstrained crystal's, and the bare levels the strained film's.", "hse06_gap_eV": 4.61, "r2scan_rvv10_gap_without_spin_orbit_coupling_eV": 3.61, "spin_orbit_coupling_included": true, "bare_ionisation_energy_eV": 4.77, "bare_electron_affinity_eV": 0.16}, "fit": "1 cell of Ba₂ZrO₄(001) on 1 of BaZrO₃(100), with [100] along [010], in 17.6 Å² and 46 atoms; the film is strained by +0.3% and +0.3% in the plane and +0.0% along its normal", "values": {"valence_offset_eV": 0.09, "conduction_offset_eV": 0.03, "work_of_separation_J_per_m2": 2.78, "shortest_distance_across_A": 2.09, "interface_dipole_eV": -1.58, "alignment": "between types I and II, as the two conduction edges are nearly level"}, "standard_errors": {}, "definitions": {"valence_offset_eV": "The film's valence edge less the substrate's.", "conduction_offset_eV": "The film's conduction edge less the substrate's.", "work_of_separation_J_per_m2": "The energy to part the interface into two relaxed slabs, with the film still strained.", "shortest_distance_across_A": "The shortest distance between an atom of the substrate and one of the film.", "interface_dipole_eV": "How far joining raises the film's levels against the substrate's, from where a common vacuum level puts them."}, "search": ["the learned potential PET-MAD, with D3's dispersion, relaxed 32 placings of 2 pairs of endings, and has a work of separation of 2.78 J/m² for this one", "BaZrO₃ ends, before relaxing and in one cell of its face, in ZrO₂, BaO at 2.1 Å", "Ba₂ZrO₄ ends, before relaxing and in one cell of its face, in BaO, ZrO₂ at 2.1 Å"], "other_endings": ["in the same DFT with BaZrO₃ ending in BaO, ZrO₂ at 2.1 Å, which ranks 1.30 J/m² behind: valence offset +0.11 eV, conduction offset +0.04 eV, dipole +0.03 eV and work of separation 1.48 J/m², with a bare ionisation energy of 4.86 eV for BaZrO₃ and Ba–O nearest across (its joined cell's furthest atom, of Ba, moved 0.15 Å)"], "bonding": "shortest distance across 2.09 Å (O–Zr, the film's atom first); contacts within 1.17 times their covalent radii and 0.7 Å of both atoms' shortest: O–Zr 5.7 per nm² at 2.09 Å, Ba–O 22.7 per nm² at 2.94–2.96 Å", "structure": {"cell_A": [[4.195, 0.0, 0.0], [0.0, 4.195, 0.0], [0.0, 0.0, 51.84]], "symbols": "Ba O Zr O O Ba O Zr O O Ba O Zr O O Ba O Zr O O Ba O Zr O O O Ba Zr O O Ba O O Ba Zr O O Ba O O Ba Zr O O Ba O", "substrate_atoms": 25, "positions_from_the_learned_potential_A": [[0.01, 0.0, 6.81], [2.09, 2.09, 6.66], [2.1, 2.1, 8.7], [4.19, 2.09, 8.73], [2.1, 4.19, 8.73], [0.0, 4.19, 10.87], [2.1, 2.1, 10.85], [2.1, 2.1, 12.94], [0.0, 2.1, 12.94], [2.1, 0.0, 12.94], [0.0, 0.0, 15.04], [2.1, 2.1, 15.04], [2.1, 2.1, 17.14], [0.0, 2.1, 17.14], [2.1, 0.0, 17.14], [0.0, 0.0, 19.23], [2.1, 2.1, 19.23], [2.1, 2.1, 21.33], [0.0, 2.09, 21.32], [2.1, 0.0, 21.32], [0.0, 0.01, 23.42], [2.1, 2.1, 23.42], [2.1, 2.1, 25.52], [0.0, 2.09, 25.51], [2.1, 0.0, 25.52], [2.09, 2.11, 45.18], [0.01, 0.01, 45.06], [2.1, 2.1, 43.12], [2.09, 0.01, 43.12], [4.19, 2.1, 43.12], [0.0, 0.01, 41.12], [2.09, 2.11, 40.97], [0.0, 0.0, 38.52], [2.1, 2.1, 38.38], [0.0, 0.01, 36.4], [0.0, 2.1, 36.4], [2.1, 0.0, 36.4], [2.1, 2.1, 34.42], [0.0, 0.0, 34.28], [2.1, 2.1, 31.81], [0.0, 0.01, 31.66], [2.1, 2.1, 29.73], [2.1, 0.0, 29.71], [0.0, 2.1, 29.7], [4.19, 0.01, 27.59], [2.1, 2.1, 27.61]], "relaxed_positions_A": [[0.01, 0.0, 6.81], [2.09, 2.09, 6.66], [2.1, 2.1, 8.7], [4.19, 2.09, 8.73], [2.1, 4.19, 8.73], [0.0, 4.19, 10.87], [2.1, 2.1, 10.85], [2.1, 2.1, 12.94], [0.0, 2.1, 12.94], [2.1, 0.0, 12.94], [0.0, 0.0, 15.04], [2.1, 2.1, 15.04], [2.1, 2.1, 17.14], [0.0, 2.1, 17.14], [2.1, 0.0, 17.14], [0.0, 0.0, 19.23], [2.1, 2.1, 19.23], [2.1, 2.1, 21.33], [0.0, 2.09, 21.32], [2.1, 0.0, 21.32], [0.0, 0.01, 23.42], [2.1, 2.1, 23.42], [2.1, 2.1, 25.52], [0.0, 2.09, 25.51], [2.1, 0.0, 25.52], [2.09, 2.11, 45.18], [0.01, 0.01, 45.06], [2.1, 2.1, 43.12], [2.09, 0.01, 43.12], [4.19, 2.1, 43.12], [0.0, 0.01, 41.12], [2.09, 2.11, 40.97], [0.0, 0.0, 38.52], [2.1, 2.1, 38.38], [0.0, 0.01, 36.4], [0.0, 2.1, 36.4], [2.1, 0.0, 36.4], [2.1, 2.1, 34.42], [0.0, 0.0, 34.28], [2.1, 2.1, 31.81], [0.0, 0.01, 31.66], [2.1, 2.1, 29.73], [2.1, 0.0, 29.71], [0.0, 2.1, 29.7], [4.19, 0.01, 27.59], [2.1, 2.1, 27.61]], "largest_force_eV_per_A": 0.058}, "run_times": ["structure search with the learned potential PET-MAD and D3 (46 atoms): 110 s on 16 vCPUs (AMD EPYC).", "r²SCAN+rVV10 potentials and edges of a bulk crystal in our DFT code, 2 runs (5 to 7 atoms): 5 to 8 s each on 16 vCPUs (AMD EPYC).", "HSE06 band edges of a bulk crystal in our DFT code, 2 runs (5 to 7 atoms): 5 to 9 s each on 16 vCPUs (AMD EPYC).", "r²SCAN+rVV10 relaxation of a slab in our DFT code, 5 runs (21 to 46 atoms): 17 to 43 s each on 16 vCPUs (AMD EPYC).", "r²SCAN+rVV10 single point of a slab in our DFT code, 5 runs (21 to 46 atoms): 11 to 51 s each on 16 vCPUs (AMD EPYC)."]}